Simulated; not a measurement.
{"material": "Pnma Sr₂Si(010) on Pnma SnSe(100)", "family": "junctions of semiconductors and insulators", "design": {"substrate": "SnSe", "film": "Sr2Si", "fit": 1}, "method": "One abrupt interface between two stoichiometric slabs in vacuum, at 0 K, with the film strained to the substrate. Indices are on the axes of each space group's standard setting. Each crystal was relaxed beforehand in r²SCAN+rVV10 in VASP. The learned potential PET-MAD ranked its faces and endings, and with D3 chose the arrangement, and but for magnetic metals and some other magnets set the film's thinning and inner displacements and each slab's far face, which DFT holds as they are. r²SCAN+rVV10 in our DFT code (PAW, 480 eV, dipole correction) relaxed up to 6 Å on each side of the interface, and the same atoms of each slab alone, for up to three pairs of endings. The values are those of the pair with the highest work of separation less the cost of its two cuts, which is the potential's less what the bare slabs gain in DFT. Band edges are those of the unstrained bulk crystals in HSE06, plus any spin–orbit shift from r²SCAN in VASP, lined up by the atoms' potentials in each slab's middle, and followed to the interface along any field there.", "check_against_measurements": {"summary": "The valence offsets were compared with published measurements on 103 pairs, whatever face was measured, and the conduction offsets on 40, many of them derived from measured gaps. They were 0.91 and 0.93 eV off (root mean square). Half of the valence offsets were within 0.38 eV, but 19 missed by over 1 eV, and the worst by 3.9 eV. Sorted afterwards, those with a face that is said to be made neutral by a partly filled plane, or with a warning of a field, did no better than predicting no change, and those with a gap of over 6 eV were about 1.2 eV off. The work and the dipole are unchecked. About a fifth of the library was added after this comparison: most of its magnets, ordered alloys and semimetals, every crystal of over 24 atoms, and those with Pr, Nd or a noble gas.", "properties": {"valence offset": {"bar": "missed, with a mean error in a change of 0.92 eV, against a bar of 0.35 and 1.76 for predicting no change", "least_change_taken_as_resolved": "0.95 eV"}, "conduction offset": {"bar": "missed, with a mean error in a change of 0.70 eV, against a bar of 0.35 and 1.42 for predicting no change", "least_change_taken_as_resolved": "0.95 eV"}}}, "warnings": ["Nothing tests how far the two crystals would react in time, or whether this interface could be grown. Other faces, endings or oxygen contents can give very different values."], "caution": "Some of these results are doubtful; see the notes after them.", "substrate": {"formula": "SnSe", "space_group": "Pnma", "lattice_lengths_A": [11.486, 4.112, 4.608], "face": "(100)", "cells_in_the_ending": 1, "outer_planes_before_relaxing": "Sn, Se at 0.3 Å, Se at 2.7 Å", "on_the_relaxed_bare_face": "each element's outermost atom lies at a depth of 0.0 Å for Sn and 0.3 Å for Se", "hse06_gap_eV": 0.98, "r2scan_rvv10_gap_without_spin_orbit_coupling_eV": 0.84, "spin_orbit_coupling_included": true, "bare_ionisation_energy_eV": 4.73, "bare_electron_affinity_eV": 3.74}, "film": {"formula": "Sr2Si", "space_group": "Pnma", "lattice_lengths_A": [8.091, 5.12, 9.56], "face": "(010)", "cells_in_the_ending": 1, "outer_planes_before_relaxing": "Sr₄Si₂, Sr₄Si₂ at 2.6 Å", "on_the_relaxed_bare_face": "each element's outermost atom lies at a depth of 0.0 Å for Sr and 0.7 Å for Si", "note": "The lattice lengths are the unstrained crystal's, and the bare levels the strained film's.", "hse06_gap_eV": 0.79, "r2scan_rvv10_gap_without_spin_orbit_coupling_eV": 0.59, "spin_orbit_coupling_included": true, "bare_ionisation_energy_eV": 3.16, "bare_electron_affinity_eV": 2.37}, "fit": "1 cell of Sr₂Si(010) on 4 of SnSe(100), with [100] along [010], in 75.8 Å² and 118 atoms; the film is strained by +1.7% and −3.6% in the plane and +1.4% along its normal", "values": {"valence_offset_eV": 0.41, "conduction_offset_eV": 0.22, "work_of_separation_J_per_m2": 1.11, "shortest_distance_across_A": 2.62, "interface_dipole_eV": -1.16, "alignment": "staggered (type II), with the lower conduction edge in SnSe and the higher valence edge in Sr₂Si"}, "standard_errors": {}, "definitions": {"valence_offset_eV": "The film's valence edge less the substrate's.", "conduction_offset_eV": "The film's conduction edge less the substrate's.", "work_of_separation_J_per_m2": "The energy to part the interface into two relaxed slabs, with the film still strained.", "shortest_distance_across_A": "The shortest distance between an atom of the substrate and one of the film.", "interface_dipole_eV": "How far joining raises the film's levels against the substrate's, from where a common vacuum level puts them."}, "search": ["the learned potential PET-MAD, with D3's dispersion, relaxed 32 placings, and has a work of separation of 1.13 J/m² for this one", "SnSe ends, before relaxing and in one cell of its face, in Sn, Se at 0.3 Å, Se at 2.7 Å", "Sr₂Si ends, before relaxing and in one cell of its face, in Sr₄Si₂, Sr₄Si₂ at 2.6 Å"], "other_endings": [], "bonding": "shortest distance across 2.62 Å (Si–Sn, the film's atom first); contacts within 1.17 times their covalent radii and 0.7 Å of both atoms' shortest: Si–Sn 2.6 per nm² at 2.62–2.64 Å, Sr–Se 7.9 per nm² at 3.12–3.51 Å, Sr–Sn 7.9 per nm² at 3.15–3.86 Å", "structure": {"cell_A": [[8.224, 0.0, 0.0], [0.0, 9.216, 0.0], [0.0, 0.0, 57.6]], "symbols": "Sn Se Se Sn Sn Se Se Sn Sn Se Se Sn Sn Se Se Sn Sn Se Se Sn Sn Se Se Sn Sn Se Se Sn Sn Se Se Sn Sn Se Se Sn Sn Se Se Sn Sn Se Se Sn Sn Se Se Sn Sn Se Se Sn Sn Se Se Sn Sn Se Se Sn Sn Se Se Sn Sr Sr Sr Sr Si Si Sr Sr Sr Sr Si Si Sr Sr Sr Sr Si Si Sr Sr Sr Sr Si Si Sr Sr Sr Sr Si Si Sr Sr Sr Sr Si Si Sr Sr Sr Sr Si Si Sr Sr Sr Sr Si Si Sr Sr Sr Sr Si Si", "substrate_atoms": 64, "positions_from_the_learned_potential_A": [[3.07, 4.13, 6.72], [1.01, 2.27, 7.02], [3.07, 4.58, 9.42], [1.01, 1.81, 9.72], [3.08, 2.87, 12.48], [1.03, 0.09, 12.82], [3.08, 2.39, 15.21], [1.03, 0.56, 15.54], [3.08, 4.04, 18.22], [1.03, 2.22, 18.56], [3.08, 4.52, 20.95], [1.03, 1.74, 21.29], [3.1, 3.14, 23.77], [1.07, 0.08, 24.34], [3.05, 2.31, 26.6], [0.77, 0.17, 26.95], [3.07, 8.73, 6.72], [1.01, 6.88, 7.02], [3.07, 9.18, 9.42], [1.01, 6.42, 9.72], [3.08, 7.48, 12.48], [1.03, 4.7, 12.82], [3.08, 7.0, 15.21], [1.03, 5.17, 15.54], [3.08, 8.65, 18.22], [1.03, 6.82, 18.56], [3.08, 9.13, 20.95], [1.03, 6.35, 21.29], [3.14, 7.36, 24.2], [1.05, 4.87, 24.27], [3.19, 7.2, 27.08], [0.92, 5.68, 27.57], [7.18, 4.13, 6.72], [5.12, 2.27, 7.02], [7.18, 4.58, 9.42], [5.12, 1.81, 9.72], [7.2, 2.87, 12.48], [5.14, 0.09, 12.82], [7.2, 2.39, 15.21], [5.14, 0.56, 15.54], [7.2, 4.04, 18.22], [5.14, 2.22, 18.56], [7.2, 4.52, 20.95], [5.14, 1.74, 21.29], [7.22, 3.18, 23.79], [5.16, 0.09, 24.33], [7.25, 2.32, 27.07], [4.93, 0.34, 26.93], [7.18, 8.73, 6.72], [5.12, 6.88, 7.02], [7.18, 9.18, 9.42], [5.12, 6.42, 9.72], [7.2, 7.48, 12.48], [5.14, 4.7, 12.82], [7.2, 7.0, 15.21], [5.14, 5.17, 15.54], [7.2, 8.65, 18.22], [5.14, 6.82, 18.56], [7.2, 9.13, 20.95], [5.14, 6.35, 21.29], [7.22, 7.44, 23.9], [5.16, 4.87, 24.28], [7.19, 7.3, 26.71], [4.97, 3.89, 27.61], [6.47, 0.83, 50.14], [2.35, 8.78, 50.15], [5.65, 6.0, 50.88], [1.53, 3.61, 50.88], [4.57, 3.25, 50.28], [0.46, 6.36, 50.29], [6.86, 4.16, 47.95], [2.75, 5.46, 47.95], [7.88, 7.84, 47.79], [3.77, 1.78, 47.79], [0.6, 1.66, 48.02], [4.72, 7.96, 48.03], [6.51, 0.87, 45.26], [2.4, 8.75, 45.26], [5.41, 6.38, 45.26], [1.3, 3.24, 45.26], [4.54, 3.39, 45.26], [0.43, 6.23, 45.27], [6.82, 4.14, 42.67], [2.71, 5.48, 42.67], [7.91, 7.85, 42.67], [3.8, 1.78, 42.67], [0.56, 1.63, 42.67], [4.67, 8.0, 42.67], [6.51, 0.87, 40.08], [2.4, 8.75, 40.07], [5.41, 6.38, 40.08], [1.3, 3.24, 40.07], [4.54, 3.39, 40.07], [0.43, 6.23, 40.08], [6.82, 4.14, 37.48], [2.71, 5.48, 37.48], [7.91, 7.85, 37.48], [3.8, 1.78, 37.48], [0.56, 1.63, 37.48], [4.67, 8.0, 37.48], [6.51, 0.87, 34.89], [2.4, 8.75, 34.88], [5.41, 6.38, 34.89], [1.3, 3.24, 34.88], [4.54, 3.39, 34.88], [0.43, 6.23, 34.89], [6.93, 4.24, 32.22], [2.83, 5.37, 32.21], [7.91, 7.89, 32.36], [3.78, 1.71, 32.38], [0.61, 1.63, 32.18], [4.74, 7.97, 32.15], [6.51, 1.06, 29.88], [2.43, 8.53, 29.83], [5.64, 6.48, 29.29], [1.51, 3.09, 29.28], [4.57, 3.5, 30.15], [0.48, 6.09, 30.13]], "relaxed_positions_A": [[3.07, 4.13, 6.72], [1.01, 2.27, 7.02], [3.07, 4.58, 9.42], [1.01, 1.81, 9.72], [3.08, 2.87, 12.48], [1.03, 0.09, 12.82], [3.08, 2.39, 15.21], [1.03, 0.56, 15.54], [3.08, 4.04, 18.22], [1.03, 2.22, 18.56], [3.08, 4.52, 20.95], [1.03, 1.74, 21.29], [3.1, 3.12, 23.76], [1.06, 0.07, 24.38], [3.05, 2.35, 26.55], [0.72, 0.12, 27.0], [3.07, 8.73, 6.72], [1.01, 6.88, 7.02], [3.07, 9.18, 9.42], [1.01, 6.42, 9.72], [3.08, 7.48, 12.48], [1.03, 4.7, 12.82], [3.08, 7.0, 15.21], [1.03, 5.17, 15.54], [3.08, 8.65, 18.22], [1.03, 6.82, 18.56], [3.08, 9.13, 20.95], [1.03, 6.35, 21.29], [3.11, 7.36, 24.22], [1.04, 4.86, 24.24], [3.15, 7.18, 27.06], [0.9, 5.62, 27.55], [7.18, 4.13, 6.72], [5.12, 2.27, 7.02], [7.18, 4.58, 9.42], [5.12, 1.81, 9.72], [7.2, 2.87, 12.48], [5.14, 0.09, 12.82], [7.2, 2.39, 15.21], [5.14, 0.56, 15.54], [7.2, 4.04, 18.22], [5.14, 2.22, 18.56], [7.2, 4.52, 20.95], [5.14, 1.74, 21.29], [7.22, 3.15, 23.84], [5.14, 0.08, 24.36], [7.23, 2.32, 26.99], [4.88, 0.39, 26.97], [7.18, 8.73, 6.72], [5.12, 6.88, 7.02], [7.18, 9.18, 9.42], [5.12, 6.42, 9.72], [7.2, 7.48, 12.48], [5.14, 4.7, 12.82], [7.2, 7.0, 15.21], [5.14, 5.17, 15.54], [7.2, 8.65, 18.22], [5.14, 6.82, 18.56], [7.2, 9.13, 20.95], [5.14, 6.35, 21.29], [7.21, 7.44, 23.91], [5.16, 4.84, 24.26], [7.18, 7.26, 26.68], [4.98, 3.94, 27.58], [6.46, 0.82, 50.15], [2.35, 8.76, 50.15], [5.64, 5.98, 50.88], [1.53, 3.6, 50.89], [4.56, 3.24, 50.29], [0.45, 6.34, 50.29], [6.85, 4.14, 47.95], [2.74, 5.44, 47.95], [7.88, 7.82, 47.8], [3.76, 1.76, 47.8], [0.6, 1.64, 48.03], [4.71, 7.94, 48.03], [6.5, 0.85, 45.27], [2.39, 8.74, 45.27], [5.41, 6.37, 45.27], [1.3, 3.22, 45.27], [4.54, 3.37, 45.27], [0.42, 6.22, 45.27], [6.81, 4.13, 42.67], [2.7, 5.46, 42.67], [7.91, 7.83, 42.68], [3.8, 1.76, 42.67], [0.55, 1.61, 42.68], [4.67, 7.98, 42.67], [6.5, 0.85, 40.08], [2.39, 8.74, 40.08], [5.41, 6.37, 40.08], [1.3, 3.22, 40.08], [4.54, 3.37, 40.08], [0.42, 6.22, 40.08], [6.81, 4.13, 37.48], [2.7, 5.46, 37.48], [7.91, 7.83, 37.49], [3.8, 1.76, 37.48], [0.55, 1.61, 37.49], [4.67, 7.98, 37.48], [6.5, 0.85, 34.89], [2.39, 8.74, 34.89], [5.41, 6.37, 34.89], [1.3, 3.22, 34.89], [4.54, 3.37, 34.89], [0.42, 6.22, 34.89], [6.95, 4.25, 32.23], [2.83, 5.33, 32.23], [7.92, 7.92, 32.36], [3.79, 1.67, 32.37], [0.64, 1.66, 32.16], [4.75, 7.93, 32.15], [6.53, 1.12, 29.84], [2.42, 8.47, 29.8], [5.68, 6.49, 29.32], [1.57, 3.07, 29.27], [4.58, 3.51, 30.13], [0.49, 6.06, 30.13]], "largest_force_eV_per_A": 0.026}, "notes_on_the_results": {"warnings": ["The joined cell has rearranged, moving an atom of Sn in SnSe by 1.4 Å, and another search could end elsewhere."]}, "run_times": ["structure search with the learned potential PET-MAD and D3 (118 atoms): 149 s on 16 vCPUs (Intel Xeon).", "r²SCAN+rVV10 potentials and edges of a bulk crystal in our DFT code, 2 runs (8 to 12 atoms): 6 to 18 s each on 16 vCPUs (AMD EPYC).", "HSE06 band edges of a bulk crystal in our DFT code, 2 runs (8 to 12 atoms): 10 to 15 s each on 16 vCPUs (AMD EPYC).", "r²SCAN+rVV10 relaxation of a slab in our DFT code, 3 runs (54 to 118 atoms): 47 to 803 s each on 16 vCPUs (AMD EPYC, Intel Xeon).", "r²SCAN+rVV10 single point of a slab in our DFT code, 3 runs (54 to 118 atoms): 37 to 264 s each on 16 vCPUs (AMD EPYC, Intel Xeon)."]}